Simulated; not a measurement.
{"title": "Ordered monolayers of R–COOH (R = benzyl) on bare Cu(100)", "method": "Plane-wave PAW DFT in VASP 6.6.1, at 0 K with no vibrations. rev-vdW-DF2 relaxed the structures, and r²SCAN+rVV10, optB88-vdW and BEEF-vdW are single points on those. The three vdW-DFs use VASP's recommended PAW datasets at 500 eV, and r²SCAN+rVV10 harder ones at 600 eV. The single points have real-space projectors, a dipole correction and on a metal a finer mesh of k-points than the relaxations. Smearing is Gaussian, of 0.15 eV on a metal and otherwise 0.03, and energies are extrapolated to none. At each density, rigid molecules with extended chains were packed from random starts, the learned potential PET-MAD-S with D3 relaxed and varied the best of those, and DFT relaxed the lowest few. The free molecule is the lowest of up to four conformers, with its chain extended.", "known_errors": "This kind of calculation missed our marks against measured monolayers, each of which was compared at its measured density, or else at the one with the lowest energy per molecule. For 33 layers the change of work function was off by 0.5 to 0.6 eV (69 to 87%, by the functional), mostly too negative, which is about as poor as guessing one value. Only 8 of those were measured from a clean face, and there rev-vdW-DF2 was off by 0.4 eV (56%). The tilts of 22 were off by 23° (109%), mostly too large. The thicknesses of 13 were off by 18%, and the densities of 18 by 19%, both mostly too small. The energies are unchecked. A second, harder search of 55 random layers found a packing over 0.1 eV lower for 3 of them, by up to 0.3 eV (16%). It moved their changes of work function, which depend strongly on the packing, by about 0.14 eV (12%) on average, and by up to 1.6 eV. Finer k-points moved 16 layers' energies by at most 0.02 eV (0.3% on average). The layer is a perfect crystal with at most three molecules in its cell, on a flat face. So small a cell can space the heads unevenly, which overstates a layer's crowding. A real layer has disordered chains, domains and pinholes, and may rebuild the face, as thiolates do on Cu, Ag and Au by binding adatoms. The search started from the stated form of the head, with acidic protons free to move, so another form may be lower. No barrier to forming the layer, or to its falling apart, was calculated. The energies leave out the entropy that a gas loses on binding, and any solvent, so they don't by themselves say which density forms. ", "face": {"name": "bare Cu(100)", "made": "The slab was cut from the bulk crystal, with 4 atomic layers. The lowest 2 are held at the bulk's places. It keeps the lattice constants of r²SCAN+rVV10, and was relaxed again in each layer's own cell."}, "molecule": {"formula": "C₈H₈O₂", "smiles": "OC(=O)Cc1ccccc1", "R": "benzyl"}, "equation": "R–COOH → RCOO* + ½ H₂", "notation": "* marks what is on the face, and a negative energy is downhill from the clean face and the gas. A tilt is from the face's normal, and the thickness runs from the clean face's highest atom to each molecule's highest, both other than H, and is averaged over the cell's molecules. The change of work function is that of the vacuum level over the face, against that under the slab.", "layers": [{"molecules_per_nm²": 5.26, "area_per_molecule_Å²": 19.0, "molecules_in_the_cell": 2, "k_points": "8×6", "energy_of_the_equation_per_molecule_eV": {"rev-vdW-DF2": -1.13, "r²SCAN+rVV10": -1.47, "optB88-vdW": -1.42, "BEEF-vdW": -0.55}, "energy_per_area_in_rev-vdW-DF2_eV_per_nm²": -5.9, "change_of_work_function_eV": {"rev-vdW-DF2": -0.61, "r²SCAN+rVV10": -0.64, "optB88-vdW": -0.58, "BEEF-vdW": -0.44}, "work_function_of_the_clean_slab_eV": {"rev-vdW-DF2": 4.81, "r²SCAN+rVV10": 4.66, "optB88-vdW": 4.83, "BEEF-vdW": 4.74}, "tilt_of_each_tail_degrees": [16, 27], "thickness_Å": 7.5, "each_molecule's_bonds_to_the_face_Å": ["O–Cu 2.02, O–Cu 2.07, O–Cu 2.10", "O–Cu 1.95, O–Cu 2.02"], "packings_relaxed_with_the_potential": 78, "DFT's_other_packings_above_it_eV_per_molecule": [0.03, 0.04]}, {"molecules_per_nm²": 4.51, "area_per_molecule_Å²": 22.2, "molecules_in_the_cell": 2, "k_points": "5×7", "energy_of_the_equation_per_molecule_eV": {"rev-vdW-DF2": -1.32, "r²SCAN+rVV10": -1.64, "optB88-vdW": -1.61, "BEEF-vdW": -0.88}, "energy_per_area_in_rev-vdW-DF2_eV_per_nm²": -6.0, "change_of_work_function_eV": {"rev-vdW-DF2": -0.65, "r²SCAN+rVV10": -0.68, "optB88-vdW": -0.61, "BEEF-vdW": -0.47}, "work_function_of_the_clean_slab_eV": {"rev-vdW-DF2": 4.81, "r²SCAN+rVV10": 4.65, "optB88-vdW": 4.83, "BEEF-vdW": 4.73}, "tilt_of_each_tail_degrees": [50, 27], "thickness_Å": 7.3, "each_molecule's_bonds_to_the_face_Å": ["O–Cu 1.96, O–Cu 1.98", "O–Cu 2.03, O–Cu 2.04, O–Cu 2.11"], "packings_relaxed_with_the_potential": 80, "DFT's_other_packings_above_it_eV_per_molecule": [0.0, 0.07]}, {"molecules_per_nm²": 3.94, "area_per_molecule_Å²": 25.4, "molecules_in_the_cell": 2, "k_points": "6×6", "energy_of_the_equation_per_molecule_eV": {"rev-vdW-DF2": -1.37, "r²SCAN+rVV10": -1.69, "optB88-vdW": -1.65, "BEEF-vdW": -0.9}, "energy_per_area_in_rev-vdW-DF2_eV_per_nm²": -5.4, "change_of_work_function_eV": {"rev-vdW-DF2": -0.63, "r²SCAN+rVV10": -0.67, "optB88-vdW": -0.59, "BEEF-vdW": -0.46}, "work_function_of_the_clean_slab_eV": {"rev-vdW-DF2": 4.82, "r²SCAN+rVV10": 4.67, "optB88-vdW": 4.84, "BEEF-vdW": 4.75}, "tilt_of_each_tail_degrees": [56, 56], "thickness_Å": 6.6, "each_molecule's_bonds_to_the_face_Å": ["O–Cu 2.01, O–Cu 2.06, O–Cu 2.20", "O–Cu 2.01, O–Cu 2.06, O–Cu 2.21"], "packings_relaxed_with_the_potential": 78, "DFT's_other_packings_above_it_eV_per_molecule": [0.02]}], "between_the_densities": {"molecules_per_nm²_with_the_lowest_energy_per_molecule": {"rev-vdW-DF2": 3.94, "r²SCAN+rVV10": 3.94, "optB88-vdW": 3.94, "BEEF-vdW": 3.94}, "one_density_is_within_0.05_eV_of_the_lowest_in_every_method": true, "energy_of_each_added_molecule_eV": {"from 3.94 to 4.51 per nm²": {"rev-vdW-DF2": -1.0, "r²SCAN+rVV10": -1.3, "optB88-vdW": -1.3, "BEEF-vdW": -0.7}, "from 4.51 to 5.26 per nm²": {"rev-vdW-DF2": 0.0, "r²SCAN+rVV10": -0.4, "optB88-vdW": -0.3, "BEEF-vdW": 1.4}}, "note": "An added molecule's energy is a small difference between two layers, which magnifies their errors several times."}, "structure_of_one_layer": {"molecules_per_nm²": 4.51, "cell_Å": [[-7.552, 2.518, 0.0], [-2.518, -5.035, 0.0], [0.0, 0.0, 30.0]], "atoms_Å": ["Cu -6.29 -1.26 1.00 held", "Cu -5.04 0.00 2.78 held", "Cu -3.75 1.23 4.66", "Cu -5.09 -2.48 6.51", "Cu -6.29 1.26 1.00 held", "Cu -7.55 -2.52 2.78 held", "Cu -6.26 -1.27 4.61", "Cu -5.06 0.08 6.54", "Cu -3.78 -1.26 1.00 held", "Cu -2.52 0.00 2.78 held", "Cu -3.79 -3.74 4.67", "Cu -2.51 -2.54 6.51", "Cu -3.78 1.26 1.00 held", "Cu -5.04 -2.52 2.78 held", "Cu -3.77 -1.25 4.68", "Cu -2.53 0.01 6.48", "Cu -1.26 -1.26 1.00 held", "Cu 0.00 0.00 2.78 held", "Cu -8.85 -1.26 4.62", "Cu -7.53 -0.05 6.33", "Cu -3.78 -3.78 1.00 held", "Cu -2.52 -2.52 2.78 held", "Cu -1.28 -1.25 4.62", "Cu 0.05 -0.04 6.43", "Cu -8.81 -1.26 1.00 held", "Cu -7.55 0.00 2.78 held", "Cu -6.28 1.24 4.63", "Cu -7.57 -2.49 6.36", "O -4.97 -2.36 8.46", "C -4.75 -1.25 9.05", "O -4.76 -0.10 8.49", "C -4.42 -1.30 10.53", "C -5.54 -1.76 11.45", "C -6.54 -2.65 11.05", "C -7.49 -3.09 11.98", "C -7.45 -2.67 13.31", "C -6.46 -1.77 13.71", "C -5.52 -1.32 12.78", "H -4.05 -0.32 10.84", "H -3.57 -2.00 10.62", "H -6.57 -3.02 10.02", "H -8.27 -3.79 11.67", "H -8.20 -3.02 14.02", "H -6.42 -1.41 14.74", "H -4.73 -0.62 13.10", "O -1.84 -2.31 8.42", "C -1.17 -1.27 8.71", "O -1.27 -0.15 8.07", "C -0.17 -1.33 9.85", "C -0.84 -1.13 11.19", "C -1.15 -2.23 12.00", "C -1.74 -2.04 13.25", "C -2.02 -0.75 13.70", "C -1.72 0.35 12.89", "C -1.14 0.16 11.64", "H 0.59 -0.55 9.67", "H 0.32 -2.32 9.82", "H -0.92 -3.23 11.65", "H -1.97 -2.90 13.87", "H -2.47 -0.59 14.69", "H -1.95 1.36 13.24", "H -0.90 1.02 11.00"]}, "run_times": ["rev-vdW-DF2 relaxation of a molecule in VASP, with the learned potential PET-MAD-S choosing the steps, 2 runs (18 atoms): 328 to 359 s each on 32 vCPUs (AMD EPYC).", "single points of a molecule in VASP, in rev-vdW-DF2, optB88-vdW, BEEF-vdW (18 atoms): 261 s on 32 vCPUs (Intel Xeon).", "single points of a molecule in VASP, in r²SCAN+rVV10 (18 atoms): 386 s on 32 vCPUs (AMD EPYC).", "rev-vdW-DF2 relaxation of a molecule in VASP, with the learned potential PET-MAD-S choosing the steps (2 atoms): 160 s on 8 vCPUs (AMD EPYC).", "single points of a molecule in VASP, in rev-vdW-DF2, optB88-vdW, BEEF-vdW (2 atoms): 206 s on 8 vCPUs (AMD EPYC).", "single points of a molecule in VASP, in r²SCAN+rVV10 (2 atoms): 183 s on 8 vCPUs (AMD EPYC).", "search over packings with the learned potential PET-MAD-S and D3, 3 runs (58 to 66 atoms): 322 to 741 s each on 32 vCPUs (AMD EPYC).", "rev-vdW-DF2 relaxation in VASP, with the learned potential PET-MAD-S choosing the steps, 9 runs (58 to 66 atoms): 642 to 2,694 s each on 32 vCPUs (AMD EPYC, Intel Xeon).", "rev-vdW-DF2 relaxation in VASP, with the learned potential PET-MAD-S choosing the steps, 7 runs (24 to 32 atoms): 783 to 1,296 s each on 16 vCPUs (AMD EPYC).", "single points in VASP, in rev-vdW-DF2, optB88-vdW, BEEF-vdW, 3 runs (58 to 66 atoms): 1,650 to 1,956 s each on 32 vCPUs (AMD EPYC, Intel Xeon).", "single points in VASP, in r²SCAN+rVV10, 6 runs (24 to 66 atoms): 797 to 4,779 s each on 32 vCPUs (AMD EPYC, Intel Xeon).", "single points in VASP, in rev-vdW-DF2, with spin, 3 runs (58 to 66 atoms): 438 to 762 s each on 32 vCPUs (AMD EPYC, Intel Xeon).", "single points in VASP, in rev-vdW-DF2, optB88-vdW, BEEF-vdW, 3 runs (24 to 32 atoms): 1,375 to 2,194 s each on 16 vCPUs (AMD EPYC)."]}